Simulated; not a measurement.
{"formula": "MnGaCr4S8", "space_group": "F-43m", "property": "magnetocrystalline anisotropy and orbital moments", "method": {"name": "r²SCAN with spin–orbit coupling, by second variation with a local stand-in for r²SCAN's exchange–correlation kernel in the spins' response", "program": "dft", "known_error": "We haven't tested its orbital moments against measurements."}, "notes": ["Orbital moments are means over a site's atoms, within atomic spheres, in second variation, and positive where parallel to the atom's spin.", "The finest k-mesh has 216 points, with 143 empty bands and a smearing of 0.1 eV.", "An element's sites are numbered as they come in the structure.", "The remaining notes are on the crystal's structure and ground state.", "Without a U, r²SCAN can turn an insulating sulfide or selenide with moments into a metal, as r²SCAN did GaV₄S₈ in our tests, though most such metals had no gap in HSE06 either.", "r²SCAN can give a metal moments that are too large, or that the real one lacks, and can choose the wrong order."], "values": {"anisotropy_constant_MJ_per_m3": null, "spin_magnetisation_T": 0.34, "orbital_moments_μB": {"spins along a": {"Mn": 0.004, "Cr": -0.019}}}, "structure": {"cell": {"a": 10.06}, "sites": [["Mn", "4a", 0, 0, 0], ["Ga", "4c", 0.25, 0.25, 0.25], ["Cr", "16e", 0.6277, 0.6277, 0.6277], ["S", "16e", 0.3841, 0.3841, 0.3841], ["S", "16e", 0.8648, 0.8648, 0.8648]], "relaxed_in": "r²SCAN", "starting_structure": "a guess, made by putting other elements into another crystal's structure, and relaxing or resizing it with learned potentials"}, "ground_state": {"method": "r²SCAN", "program": "dft", "energy_above_hull_meV_per_atom": 13, "magnetic_order": "ferrimagnetic"}, "notes_on_the_results": {"notes": ["In the calculated order, spins are parallel out to 3.63 Å, and opposed in all of the Cr–Mn pairs at 4.16 Å. The real crystal's pattern can be another.", "Spin–orbit coupling is added to the collinear state by second variation. In r²SCAN the spin moments within atomic spheres are Mn −4.01, Cr 2.79, S1 −0.06, S2 −0.07 μB.", "The crystal and its order are cubic, so to second order in the coupling no direction is favoured. The fourth-order constant that is left isn't calculated. In a metal it is usually some hundredths of a MJ/m³, but can be much more where an atom has a large orbital moment.", "The remaining notes are on the crystal's structure and ground state.", "The ground state's Fermi level lies about 1.0 eV above a gap of about 0.4 eV, with 1 electron between them for every 14 atoms."]}, "run_times": {"this_property": ["r²SCAN single point with force-theorem magnetic anisotropy (14 atoms, 6×6×6 k-mesh, spin-polarised): 43 s on 16 vCPUs (AMD EPYC)."]}}